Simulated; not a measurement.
{"series": "W at the Σ7 (21-30)[0001] symmetric tilt boundary of hcp metals", "what_changes": "the host", "about": "These values are gathered from the members' own records, and the series may have further members that aren't given here. A pair of members is compared in the methods that have both. The methods disagree on it if two put it in opposite orders, each by more than any stated margin, and it's otherwise too close to tell if one is within that margin. Signs are counted likewise. A percentage is null where the mean size is within the margin. Agreement between methods doesn't show that they're right.", "quantities": [{"quantity": "segregation energy, in eV: the guest's lowest form at the boundary less its lowest in the bulk, so negative where it's bound", "methods_and_checks": [{"for": ["Co"], "about": "In our tests on 14 cases in metals, twice the area moved the lowest segregation energy by 0.04 eV on average (6% of the mean size, and at most 0.20 eV), and the change in the work of separation by 0.05 eV on average (5% of the mean size, and at most 0.39 eV). Harder searches on other potentials found a form over 0.05 eV lower, in the bulk or at the boundary, in none of 40 random cases, and on the faces in 1 of 40. This sort missed its lab check, of segregation energies in metals. Differences between guests' enthalpies in one metal were off by 0.43 eV, or 139% of their measured size. The median of three of our higher-energy boundaries stood for a polycrystal. Ours is the lowest site's energy at 0 K, while a measurement is made hot, and averages over many sites."}, {"for": ["Ru"], "about": "r²SCAN relaxations, from a learned potential's search, with the other methods as single points on those structures, scaled to their own lattices. They're at 0 K, with one guest in a small periodic cell. In our tests on 14 cases in metals, twice the area moved the lowest segregation energy by 0.04 eV on average (6% of the mean size, and at most 0.20 eV), and the change in the work of separation by 0.05 eV on average (5% of the mean size, and at most 0.39 eV). Harder searches on other potentials found a form over 0.05 eV lower, in the bulk or at the boundary, in none of 40 random cases, and on the faces in 1 of 40. This sort missed its lab check, of segregation energies in metals. Differences between guests' enthalpies in one metal were off by 0.43 eV, or 139% of their measured size. The median of three of our higher-energy boundaries stood for a polycrystal. Ours is the lowest site's energy at 0 K, while a measurement is made hot, and averages over many sites."}], "members": [{"member": "Co"}, {"member": "Ru", "r²SCAN": -0.34, "PBEsol": -0.36, "RPBE": -0.3}]}]}